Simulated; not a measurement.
{"formula": "Li3CmAs2", "space_group": "P-3m1", "property": "magnetic ground state among collinear orders", "method": {"name": "r²SCAN", "program": "dft", "known_error": "On compounds of Ce, Yb and the actinides in our tests, it told rightly whether a magnet has a net moment or is an antiferromagnet in 29 of 41, and gave moments to 30 of 43 that have no magnetic order."}, "notes": ["The moments are spins alone, and a site's is that within a sphere whose radius is about 0.4 of its atom's shortest bond.", "The values with spin–orbit coupling rest on a further run, with no atom moved and the spins started along c. All the others leave it out.", "Nearly all the compounds of Cm from which the hull is built are copies of like elements' compounds, so a missing competing phase is likelier than usual.", "r²SCAN can choose the wrong magnetic order in a metal."], "caution": "Some of these results are doubtful; see the notes after them.", "values": {"magnetic_order": "ferromagnetic", "kind_of_order_is_decided_in_this_method": false, "net_moment_μB_per_formula_unit": 7.0, "magnetisation_T": 0.75, "site_moments_μB": {"Cm": 6.82, "As": -0.04}, "with_spin_orbit": {"sizes_of_spin_moments_μB": {"Cm": 6.66}, "net_spin_moment_μB_per_formula_unit": 6.84}, "without_it_on_the_same_k_points": {"sizes_of_spin_moments_μB": {"Cm": 6.82}, "net_spin_moment_μB_per_formula_unit": 7.0}, "list_of_orders": [{"order": "parallel spins", "energy_meV_per_magnetic_atom": 0}, {"order": "spins opposed in none of the Cm–Cm pairs at 4.26 Å, all at 6.88 Å and none at 7.39 Å", "energy_meV_per_magnetic_atom": 0.1}, {"order": "spins opposed in 2/3 of the Cm–Cm pairs at 4.26 Å, all at 6.88 Å and 2/3 at 7.39 Å", "energy_meV_per_magnetic_atom": 0.6}, {"order": "spins opposed in 2/3 of the Cm–Cm pairs at 4.26 Å, none at 6.88 Å and 2/3 at 7.39 Å", "energy_meV_per_magnetic_atom": 0.6}]}, "structure": {"cell": {"a": 4.264, "c": 6.875}, "sites": [["Li", "1a", 0, 0, 0], ["Li", "2d", "1/3", "2/3", 0.1441], ["Cm", "1b", 0, 0, 0.5], ["As", "2d", "1/3", "2/3", 0.7544]], "relaxed_in": "r²SCAN", "starting_structure": "a guess, made by putting other elements into another crystal's structure, with its cell estimated from like compounds, by learned potentials and a fit to DFT's volumes"}, "ground_state": {"method": "r²SCAN", "program": "dft", "energy_above_hull_meV_per_atom": 0}, "notes_on_the_results": {"notes": ["By their coarse meshes of k-points, the list's energies can be several meV off.", "The magnetic order is undecided, since the lowest states are too close to rank with confidence. One of them has opposed spins and no net moment, and the values are for another.", "This is the lowest state found from six collinear starts. The list's distances and energies, per Cm, are from rougher runs with fewer k-points, on the structure relaxed from parallel spins. With the full k-points, and relaxed only where that promised a gain, the best other state lies within 0.1 meV per Cm of it. The gap depends on the order: in r²SCAN and on the same k-points, another state, with opposed spins and no net moment, has a gap of 0.49 eV. The list leaves out further states, from +0.8 up.", "It is a half-metal, with its gap in the minority spin.", "The ground state's bands, in r²SCAN, touch or overlap only slightly, and that functional can close a real gap."]}}